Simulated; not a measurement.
{"material": "epitaxial SrTiO₃ on Ge(001), with 6 added O atoms", "what": "A dielectric film's permittivity, and the inverse capacitance of its ideal interface, calculated in r²SCAN+rVV10", "check_against_measurements": "Neither the interface capacitance nor the permittivity was checked against measurements on such a channel. On six capacitors the same method's interface capacitance failed its check, doing worse than guessing. So it is only this model interface's, and shouldn't be taken for a real device's.", "starting_cell": "A slab has 20 Å of the channel, at r²SCAN's lattice from VASP, under 15 Å of the insulator, in a cell of 65 Å² with vacuum on both sides. Hydrogen closes the channel's back, and one of its deep planes is held. The film's crystal is of the Pm-3m type, strained in the plane by +2.9%. The channel's top atoms form rows of dimers, with half a layer of Sr in their troughs, and the film begins and ends with a plane of its alkaline-earth oxide. The interface has no added oxygen, or one O on each atom of a dimer (four a cell), or one within each dimer too (six). Each was started at three shifts. r²SCAN in our DFT code (PAW, 500 eV) relaxed 9 slabs, to 0.04 eV/Å. The lowest sound one with each amount of oxygen is kept. The runs that made it aren't among those below.", "relaxation": "r²SCAN+rVV10 in our DFT code relaxed that cell again, to 0.01 eV/Å, on r²SCAN's lattice, at which it leaves the channel in slight tension (about 0.6% in Ge), with no spin and with only its lowest 3 Å held. No atom moved more than 0.36 Å. It wasn't searched for unstable modes.", "with_frozen_ions": {"method": "r²SCAN+rVV10, with holes drawn in by a charged sheet over the film. The ions are frozen.", "program": "our DFT code", "no_value": "The gate changed the filling of the film's own levels by more than our limit, which is 2% of the added carriers. That says nothing of a real stack's leakage, since this functional's gaps are too narrow and the levels may belong to the film's cut faces."}, "structure": {"about": "As relaxed above.", "cell_in_the_plane_A": [[8.033, 0.0], [0.0, 8.033]], "symbols": "Ge Ge Ge Ge Ge Ge Ge Ge Ge Ge Ge Ge Ge Ge Ge Ge Ge Ge Ge Ge Ge Ge Ge Ge Ge Ge Ge Ge Ge Ge Ge Ge Ge Ge Ge Ge Ge Ge Ge Ge Ge Ge Ge Ge Ge Ge Ge Ge Ge Ge Ge Ge Ge Ge Ge Ge Ge Ge Ge Ge H H H H H H H H O O O O O O Sr Sr O O O Sr O Sr Sr Sr Ti Ti O O Ti O Ti O O O O O O O O Sr O Sr Sr Sr Ti Ti O O Ti O Ti O O O O O O O O Sr O Sr Sr Sr Ti Ti O O Ti O Ti O O O O O O O O Sr O Sr Sr Sr", "positions_A": "0.37 4.01 27.12; 0.37 0.00 27.10; 3.66 -0.01 27.09; 3.66 4.02 27.11; 0.05 6.02 25.73; 0.06 2.01 25.72; 3.97 6.02 25.71; 3.97 2.01 25.72; 2.01 6.02 24.26; 2.02 2.01 24.26; 6.03 6.02 24.37; 6.03 2.01 24.37; 2.01 4.01 22.86; 2.01 0.00 22.87; 6.03 0.00 22.95; 6.03 4.01 22.95; -0.02 4.01 21.50; -0.02 0.00 21.50; 4.04 0.00 21.51; 4.04 4.02 21.50; -0.01 6.02 20.10; -0.01 2.01 20.09; 4.03 6.02 20.10; 4.03 2.01 20.10; 2.01 6.02 18.70; 2.01 2.01 18.70; 6.03 6.02 18.68; 6.03 2.01 18.68; 2.01 4.02 17.29; 2.01 0.00 17.29; 6.03 0.00 17.27; 6.03 4.02 17.27; 0.01 4.02 15.88; 0.01 0.00 15.88; 4.01 0.00 15.88; 4.01 4.02 15.88; 0.00 6.02 14.47; 0.00 2.01 14.47; 4.01 6.02 14.47; 4.01 2.01 14.47; 2.01 6.02 13.06; 2.01 2.01 13.06; 6.03 6.02 13.07; 6.03 2.01 13.07; 2.01 4.02 11.66; 2.01 0.00 11.66; 6.03 0.00 11.66; 6.03 4.02 11.66; 0.00 4.02 10.25; 0.00 0.00 10.25; 4.02 0.00 10.25; 4.02 4.02 10.25; 0.00 6.03 8.85; 0.00 2.01 8.85; 4.02 6.03 8.85; 4.02 2.01 8.85; 2.01 6.02 7.47; 2.01 2.01 7.47; 6.02 6.02 7.47; 6.02 2.01 7.47; 2.01 4.83 6.50; 2.01 7.22 6.50; 2.01 3.21 6.50; 2.01 0.81 6.50; 6.02 4.83 6.50; 6.02 7.22 6.50; 6.02 0.81 6.50; 6.02 3.21 6.50; -0.54 3.99 28.60; -0.53 0.01 28.58; 4.58 -0.02 28.56; 4.58 4.03 28.58; 2.02 4.02 27.74; 2.02 0.00 27.73; 6.06 6.03 28.66; 6.02 2.00 28.66; 2.07 6.22 42.42; 1.80 1.95 42.42; 5.83 5.96 42.42; 0.03 3.87 42.19; 6.09 2.21 42.42; 0.15 -0.02 42.19; 4.16 3.99 42.19; 4.04 -0.15 42.19; 2.08 5.93 40.56; 2.10 1.93 40.56; 2.03 4.04 40.62; 2.00 0.04 40.42; 6.11 5.95 40.57; -0.03 6.00 40.63; 6.10 1.92 40.57; -0.04 2.02 40.40; 6.01 4.06 40.40; 6.05 0.03 40.63; 3.98 6.04 40.41; 3.99 1.98 40.64; 1.84 5.98 38.60; 2.07 2.17 38.60; 6.08 6.21 38.59; 0.09 3.95 38.55; 5.83 1.95 38.59; 0.07 -0.08 38.55; 4.08 3.93 38.55; 4.09 -0.07 38.55; 2.10 5.93 36.69; 2.11 1.92 36.68; 2.00 4.06 36.61; 2.01 0.04 36.79; 6.12 5.93 36.70; -0.05 6.04 36.59; 6.12 1.91 36.70; -0.06 2.01 36.81; 6.02 4.06 36.79; 6.01 0.05 36.57; 3.98 6.03 36.79; 3.97 2.02 36.57; 2.05 6.18 34.80; 1.80 1.97 34.80; 5.87 5.97 34.76; 0.07 3.94 34.80; 6.09 2.19 34.76; 0.09 -0.07 34.80; 4.10 3.96 34.80; 4.07 -0.09 34.80; 2.11 5.96 32.82; 2.10 1.93 32.83; 2.01 4.05 32.97; 2.02 0.03 32.82; 6.11 5.92 32.84; -0.05 6.03 32.94; 6.11 1.92 32.85; -0.05 2.01 32.74; 6.03 4.06 32.73; 6.01 0.05 32.94; 3.99 6.02 32.77; 3.98 2.02 32.98; 1.87 5.99 30.99; 2.06 2.13 30.99; 6.07 6.21 30.91; 0.21 3.99 31.10; 5.81 1.97 30.91; 0.13 -0.10 31.11; 3.96 3.91 31.12; 4.03 -0.02 31.12"}, "run_times": ["r²SCAN+rVV10 relaxation of the stack in our DFT code (144 atoms): 452 s on 32 vCPUs (AMD EPYC).", "r²SCAN+rVV10 gating of the stack with frozen ions in our DFT code (144 atoms): 745 s on 16 vCPUs (AMD EPYC)."]}